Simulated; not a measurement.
{"series": "In at the Σ5 (310)[001] symmetric tilt boundary of fcc metals", "what_changes": "the host", "about": "These values are gathered from the members' own records, and the series may have further members that aren't given here. A pair of members is compared in the methods that have both. The methods disagree on it if two put it in opposite orders, each by more than any stated margin, and it's otherwise too close to tell if one is within that margin. Signs are counted likewise. A percentage is null where the mean size is within the margin. Agreement between methods doesn't show that they're right.", "quantities": [{"quantity": "segregation energy, in eV: the guest's lowest form at the boundary less its lowest in the bulk, so negative where it's bound", "methods_and_checks": [{"for": ["Ni"], "about": "In our tests on 14 cases in metals, twice the area moved the lowest segregation energy by 0.04 eV on average (6% of the mean size, and at most 0.20 eV), and the change in the work of separation by 0.05 eV on average (5% of the mean size, and at most 0.39 eV). Harder searches on other potentials found a form over 0.05 eV lower, in the bulk or at the boundary, in none of 40 random cases, and on the faces in 1 of 40. This sort missed its lab check, of segregation energies in metals. Differences between guests' enthalpies in one metal were off by 0.43 eV, or 139% of their measured size. The median of three of our higher-energy boundaries stood for a polycrystal. Ours is the lowest site's energy at 0 K, while a measurement is made hot, and averages over many sites."}, {"for": ["Cu", "Rh", "Ir"], "about": "r²SCAN relaxations, from a learned potential's search, with the other methods as single points on those structures, scaled to their own lattices. They're at 0 K, with one guest in a small periodic cell. In our tests on 14 cases in metals, twice the area moved the lowest segregation energy by 0.04 eV on average (6% of the mean size, and at most 0.20 eV), and the change in the work of separation by 0.05 eV on average (5% of the mean size, and at most 0.39 eV). Harder searches on other potentials found a form over 0.05 eV lower, in the bulk or at the boundary, in none of 40 random cases, and on the faces in 1 of 40. This sort missed its lab check, of segregation energies in metals. Differences between guests' enthalpies in one metal were off by 0.43 eV, or 139% of their measured size. The median of three of our higher-energy boundaries stood for a polycrystal. Ours is the lowest site's energy at 0 K, while a measurement is made hot, and averages over many sites."}], "members": [{"member": "Ni"}, {"member": "Cu", "r²SCAN": -1.05, "PBEsol": -1.07, "RPBE": -0.89}, {"member": "Rh", "r²SCAN": -0.69, "PBEsol": -0.77, "RPBE": -0.68}, {"member": "Ir", "r²SCAN": -1.15, "PBEsol": -1.24, "RPBE": -1.17}]}, {"quantity": "change in the ideal work of separation, in eV for each guest, when the boundary is parted into two free faces, with the guest in its lowest form on or just under either face", "methods_and_checks": [{"for": ["Ni"], "about": "In our tests on 14 cases in metals, twice the area moved the lowest segregation energy by 0.04 eV on average (6% of the mean size, and at most 0.20 eV), and the change in the work of separation by 0.05 eV on average (5% of the mean size, and at most 0.39 eV). Harder searches on other potentials found a form over 0.05 eV lower, in the bulk or at the boundary, in none of 40 random cases, and on the faces in 1 of 40. This sort passed its lab check, of the sign of a guest's effect on cohesion in metals. Most of those measurements are loose, and the size of the change is unchecked."}, {"for": ["Cu", "Rh", "Ir"], "about": "r²SCAN relaxations, from a learned potential's search, with the other methods as single points on those structures, scaled to their own lattices. They're at 0 K, with one guest in a small periodic cell. In our tests on 14 cases in metals, twice the area moved the lowest segregation energy by 0.04 eV on average (6% of the mean size, and at most 0.20 eV), and the change in the work of separation by 0.05 eV on average (5% of the mean size, and at most 0.39 eV). Harder searches on other potentials found a form over 0.05 eV lower, in the bulk or at the boundary, in none of 40 random cases, and on the faces in 1 of 40. This sort passed its lab check, of the sign of a guest's effect on cohesion in metals. Most of those measurements are loose, and the size of the change is unchecked."}], "members": [{"member": "Ni"}, {"member": "Cu", "r²SCAN": -0.28, "PBEsol": -0.25, "RPBE": -0.21}, {"member": "Rh", "r²SCAN": -1.03, "PBEsol": -1.13, "RPBE": -0.92}, {"member": "Ir", "r²SCAN": -1.54, "PBEsol": -1.65, "RPBE": -1.45}]}]}